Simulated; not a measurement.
{"formula": "LiScPo2", "space_group": "P-3m1", "property": "band gap", "method": {"name": "HSE06, without phonons or spin–orbit coupling, but for the values that name the coupling", "program": "dft", "known_error": "We have no test against measurement on compounds of Po or At, and in our tests on 56 of Tl, Pb or Bi, HSE06 without spin–orbit coupling missed the measured gap by 0.5 eV on average, and was usually too wide."}, "notes": ["The change that spin–orbit coupling makes to the gap is from HSE06 made self-consistent with it.", "The gap with the coupling is the one to compare with measurement.", "In our tests on 16 gaps under 4 eV, HSE06 with the coupling was 0.2 eV narrower than measured on average, and it can be 1 eV narrower in an ionic crystal.", "The remaining notes are on the crystal's structure and ground state.", "Nearly all the compounds of Po from which the hull is built are copies of like elements' compounds, so a missing competing phase is likelier than usual."], "structure": {"cell": {"a": 4.244, "c": 7.091}, "sites": [["Li", "1a", 0, 0, 0], ["Sc", "1b", 0, 0, 0.5], ["Po", "2d", "1/3", "2/3", 0.252]], "relaxed_in": "r²SCAN+rVV10", "starting_structure": "a guess, made by putting other elements into another crystal's structure, with its cell estimated from like compounds, by learned potentials and a fit to DFT's volumes"}, "values": {"band_gap_eV": 0.98, "gap_type": "indirect", "valence_top_at": "Γ", "conduction_bottom_at": "L", "least_direct_gap_eV": 1.73, "least_direct_gap_at": "Γ", "band_gap_with_spin_orbit_eV": 0.08, "least_direct_gap_with_spin_orbit_eV": 0.82}, "ground_state": {"method": "r²SCAN+rVV10", "program": "dft", "energy_above_hull_meV_per_atom": 0, "band_gap_eV": 0.59, "band_gap_with_spin_orbit_eV": 0.0, "magnetic_order": "none"}, "notes_on_the_results": {"notes": ["The remaining notes are on the crystal's structure and ground state.", "Spin–orbit coupling takes the ground state's density of states at the Fermi level from 0.00 to 0.11 per eV per atom."]}, "run_times": {"this_property": ["HSE06 single point with band energies (4 atoms, 196 k-points, bands at 2 k-points): 36 s on 16 vCPUs (Intel Xeon).", "HSE06+SOC single point with band energies, 2 runs (4 atoms, 196 k-points): 2.4 min (bands at 1 k-point) and 4.2 min (bands at 4 k-points) on 16 vCPUs (Intel Xeon).", "Together these used 1.9 vCPU-hours."]}}